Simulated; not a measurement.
{"material": "One layer of GaSe on one polar layer of α-In₂Se₃-type Ga₂Se₃, in both of its polarities", "series": ["One layer of a semiconductor on one of α-In₂Se₃-type Ga₂Se₃: the semiconductor, and with it the polar layer's strain changes", "One layer of GaSe on one polar layer: the polar layer, and with it that layer's strain changes"], "method": "Plane-wave PAW DFT in VASP, with static nuclei and a dipole correction, for a free-standing stack. It's relaxed in r²SCAN+rVV10 at 480 eV and 12×12 k-points, and again in each of rev-vdW-DF2 and optB86b-vdW, on that method's own lattice. The cell has 1×1 of the semiconductor, on its own lattice, over 1×1 of the polar layer, which is strained to fit it. Their lattices are 0° apart. HSE06-D3(BJ) gives single points on the r²SCAN+rVV10 structures, at 350 eV and 9×9 k-points. Levels are generalised Kohn–Sham ones, on the mesh and the lines of symmetry, or for HSE06 on its mesh and at the main method's edges and valleys. Spin–orbit coupling is left out unless it's named, and starts with spin were tried in r²SCAN+rVV10. Each layer's type of structure is assumed, and it may never have been made in that form. In each polarity, every registry in which the layers share a threefold axis was roughly relaxed in rev-vdW-DF2, with the semiconductor as it is and turned by 60°, and all methods take the lowest. No lower symmetry was tried. The FFT grids are set by hand, so that compared runs share them, and VASP warns wherever one is under its accurate size.", "definitions": "The binding energy is against the layers alone on the same lattice, per area of one interface, and a spacing is between the facing planes of atoms. The potential's step is the electrostatic potential in the vacuum above less that below, and so is positive where the dipole points up. An electron's vacuum level is that much higher below than above. The polarisation is the dipole per area, which is ε₀ times the step. The moved electrons are those that cross the middle of a gap as the layers are put together. A layer's edge is its highest filled or lowest empty state that lies mostly on its atoms, and is null if under 70% of that state does, if it may be a nearly free state, if the filled and empty bands cross, or if none was among the calculated bands.", "known_errors": ["These junctions weren't checked against measurements. The polar layer's strain moves its band edges, and a real junction would have a moiré in its place.", "These methods' gaps, HSE06's included, are usually under a free layer's quasiparticle gap, so they can close the gap, and move charge across it, where a real junction wouldn't."], "layers_from_the_bottom": [{"layer": "α-In₂Se₃-type Ga₂Se₃", "structure": "of α-In₂Se₃'s type", "r²SCAN+rVV10": {"own_lattice_constant_A": 3.776, "strain_percent": -0.67, "size_of_its_own_step_V": 1.303}}, {"layer": "GaSe", "structure": "of GaSe's type", "r²SCAN+rVV10": {"own_lattice_constant_A": 3.751, "strain_percent": 0.0, "size_of_its_own_step_V": 0.0}}], "polarities": {"its dipole towards the semiconductor, which lies on its fourfold side": {"binding_energy_meV_per_A2": {"r²SCAN+rVV10": 15.16}, "spacing_A": {"r²SCAN+rVV10": 3.28, "rev-vdW-DF2": 3.18, "optB86b-vdW": 3.18}, "potential's_step_V": {"r²SCAN+rVV10": 1.283, "rev-vdW-DF2": 1.099, "optB86b-vdW": 1.114, "HSE06-D3(BJ)": 1.332}, "electrons_moved_up_to_the_semiconductor_1e12_per_cm2": {"r²SCAN+rVV10": [0.52]}, "gap_eV": {"r²SCAN+rVV10": 1.323, "rev-vdW-DF2": 0.722, "rev-vdW-DF2 with spin–orbit coupling": 0.719, "optB86b-vdW": 0.778, "HSE06": 1.712}, "valence_and_conduction_edges_against_the_vacuum_above_eV": {"r²SCAN+rVV10": [-5.03, -3.707], "rev-vdW-DF2": [-5.025, -4.303], "rev-vdW-DF2 with spin–orbit coupling": [-5.017, -4.297], "optB86b-vdW": [-4.968, -4.19], "HSE06": [-5.238, -3.526]}, "their_places": {"r²SCAN+rVV10": ["0.28 of the way from Γ to M, with 100% and 0% on the layers from the bottom", "Γ, with 44% and 56% on the layers from the bottom"], "rev-vdW-DF2 with spin–orbit coupling": ["0.29 of the way from Γ to M, with 100% and 0% on the layers from the bottom", "Γ, with 42% and 58% on the layers from the bottom"], "HSE06": ["0.28 of the way from Γ to M, with 100% and 0% on the layers from the bottom", "Γ, with 42% and 58% on the layers from the bottom"]}, "alignment": {"r²SCAN+rVV10": "mixed, with the valence edge on the polar layer and the conduction edge on both", "rev-vdW-DF2": "mixed, with the valence edge on the polar layer and the conduction edge on both", "rev-vdW-DF2 with spin–orbit coupling": "mixed, with the valence edge on the polar layer and the conduction edge on both", "optB86b-vdW": "mixed, with the valence edge on the polar layer and the conduction edge on both", "HSE06": "mixed, with the valence edge on the polar layer and the conduction edge on both"}, "semiconductor's_valence_and_conduction_edges_over_the_polar_layer's_eV": {"r²SCAN+rVV10": [-0.871, null], "rev-vdW-DF2": [null, null], "rev-vdW-DF2 with spin–orbit coupling": [null, null], "optB86b-vdW": [-0.831, null], "HSE06": [-0.915, null]}, "semiconductor's_edges_against_the_vacuum_below_the_polar_layer_eV": {"r²SCAN+rVV10": [-7.185, null], "rev-vdW-DF2": [null, null], "rev-vdW-DF2 with spin–orbit coupling": [null, null], "optB86b-vdW": [-6.912, null], "HSE06": [-7.485, null]}}, "its dipole away from the semiconductor, which lies on its sixfold side": {"binding_energy_meV_per_A2": {"r²SCAN+rVV10": 15.95}, "spacing_A": {"r²SCAN+rVV10": 3.25, "rev-vdW-DF2": 3.11, "optB86b-vdW": 3.12}, "potential's_step_V": {"r²SCAN+rVV10": -1.239, "rev-vdW-DF2": -1.007, "optB86b-vdW": -1.03, "HSE06-D3(BJ)": -1.311}, "electrons_moved_up_to_the_semiconductor_1e12_per_cm2": {"r²SCAN+rVV10": [-1.34]}, "gap_eV": {"r²SCAN+rVV10": 1.124, "rev-vdW-DF2": 0.806, "rev-vdW-DF2 with spin–orbit coupling": 0.792, "optB86b-vdW": 0.861, "HSE06": 1.558}, "valence_and_conduction_edges_against_the_vacuum_above_eV": {"r²SCAN+rVV10": [-5.937, -4.813], "rev-vdW-DF2": [-5.825, -5.019], "rev-vdW-DF2 with spin–orbit coupling": [-5.799, -5.008], "optB86b-vdW": [-5.799, -4.939], "HSE06": [-6.194, -4.637]}, "their_places": {"r²SCAN+rVV10": ["0.21 of the way from Γ to K, with 15% and 85% on the layers from the bottom", "M, with 97% and 3% on the layers from the bottom"], "rev-vdW-DF2 with spin–orbit coupling": ["0.21 of the way from Γ to K, with 26% and 74% on the layers from the bottom", "Γ, with 87% and 13% on the layers from the bottom"], "HSE06": ["0.21 of the way from Γ to K, with 14% and 86% on the layers from the bottom", "M, with 98% and 2% on the layers from the bottom"]}, "alignment": {"r²SCAN+rVV10": "staggered, with the valence edge on the semiconductor and the conduction edge on the polar layer", "rev-vdW-DF2": "staggered, with the valence edge on the semiconductor and the conduction edge on the polar layer", "rev-vdW-DF2 with spin–orbit coupling": "staggered, with the valence edge on the semiconductor and the conduction edge on the polar layer", "optB86b-vdW": "staggered, with the valence edge on the semiconductor and the conduction edge on the polar layer", "HSE06": "staggered, with the valence edge on the semiconductor and the conduction edge on the polar layer"}, "semiconductor's_valence_and_conduction_edges_over_the_polar_layer's_eV": {"r²SCAN+rVV10": [0.329, 1.336], "rev-vdW-DF2": [0.211, 1.231], "rev-vdW-DF2 with spin–orbit coupling": [0.23, null], "optB86b-vdW": [0.202, 1.221], "HSE06": [0.352, 1.32]}, "semiconductor's_edges_against_the_vacuum_below_the_polar_layer_eV": {"r²SCAN+rVV10": [-4.698, -2.238], "rev-vdW-DF2": [-4.818, -2.781], "rev-vdW-DF2 with spin–orbit coupling": [-4.798, null], "optB86b-vdW": [-4.769, -2.687], "HSE06": [-4.883, -2.006]}}}, "changes_as_the_dipole_turns_towards_the_semiconductor": {"energy_meV_per_A2": {"r²SCAN+rVV10": 0.79, "rev-vdW-DF2": 1.07, "optB86b-vdW": 0.95, "HSE06-D3(BJ)": 1.11}, "methods_agree_on_the_lower_polarity": "yes", "potential's_step_V": {"r²SCAN+rVV10": 2.522, "rev-vdW-DF2": 2.106, "optB86b-vdW": 2.144, "HSE06-D3(BJ)": 2.643}, "mean_electrostatic_potential_at_the_semiconductor's_atoms_over_the_polar_layer's_V": {"r²SCAN+rVV10": 1.229, "rev-vdW-DF2": 1.002, "rev-vdW-DF2 with spin–orbit coupling": 0.997, "optB86b-vdW": 1.024, "HSE06": 1.3}, "semiconductor's_valence_edge_over_the_polar_layer's_eV": {"r²SCAN+rVV10": -1.2, "optB86b-vdW": -1.032, "HSE06": -1.267, "methods_agree_on_the_sign": "yes"}}, "r²SCAN+rVV10_structure_with_the_dipole_towards_the_semiconductor": {"cell_A": [[3.2484, -1.8754, 0.0], [3.2484, 1.8754, 0.0], [0.0, 0.0, 29.0]], "fractional_positions": {"Se": "0.3333 0.3333 0.2530; 0.6667 0.6667 0.3511; 0.3333 0.3333 0.4706; 0.0000 0.0000 0.5839; 0.0000 0.0000 0.7479", "Ga": "0.0000 0.0000 0.2958; 0.6667 0.6667 0.4312; 0.6667 0.6667 0.6240; 0.6667 0.6667 0.7078"}}, "run_times": ["r²SCAN+rVV10 relaxation in VASP, 5 runs (4 to 5 atoms): 292 to 775 s each on 8 vCPUs (AMD EPYC, Intel Xeon).", "rev-vdW-DF2 relaxation in VASP, 17 runs (4 to 9 atoms): 115 to 507 s each on 8 vCPUs (AMD EPYC, Intel Xeon).", "r²SCAN+rVV10 relaxation in VASP, 2 runs (9 atoms): 367 to 496 s each on 16 vCPUs (AMD EPYC).", "r²SCAN+rVV10 single point and bands in VASP, 2 runs (9 atoms): 159 to 167 s each on 32 vCPUs (AMD EPYC).", "r²SCAN+rVV10 single points in VASP (4 atoms): 266 s on 8 vCPUs (AMD EPYC).", "rev-vdW-DF2 single point and bands in VASP, 2 runs (9 atoms): 152 to 194 s each on 16 vCPUs (AMD EPYC).", "rev-vdW-DF2 single point and bands with spin–orbit coupling in VASP, 2 runs (9 atoms): 355 to 482 s each on 32 vCPUs (AMD EPYC).", "rev-vdW-DF2 single points in VASP (4 atoms): 85 s on 8 vCPUs (AMD EPYC).", "optB86b-vdW relaxation in VASP, 5 runs (4 to 9 atoms): 122 to 434 s each on 8 vCPUs (AMD EPYC).", "optB86b-vdW single point and bands in VASP, 2 runs (9 atoms): 146 to 152 s each on 16 vCPUs (AMD EPYC, Intel Xeon).", "optB86b-vdW single points in VASP (4 atoms): 127 s on 8 vCPUs (AMD EPYC).", "r²SCAN+rVV10 single points with spin in VASP, 2 runs (9 atoms): 823 to 825 s each on 16 vCPUs (AMD EPYC).", "r²SCAN+rVV10 single points of the layers, together and alone, in VASP, 2 runs (9 atoms): 348 to 451 s each on 16 vCPUs (AMD EPYC).", "HSE06-D3(BJ) single point in VASP, 2 runs (9 atoms): 1,543 to 1,834 s each on 32 vCPUs (AMD EPYC)."]}